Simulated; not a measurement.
{"formula": "NaLuP2Se6", "space_group": "P-31c", "property": "band gap", "method": {"name": "HSE06, without phonons or spin–orbit coupling, but for the values that name the coupling", "program": "dft", "known_error": "In our tests on 150 semiconductors to which it gave 1 to 4 eV, HSE06 missed the measured gap by 0.3 eV on average, and was up to about 1 eV too narrow in ionic ones."}, "notes": ["HSE06's band edges were sought on its k-mesh, at points where the ground state's bands lie at or near their edges, and where its own levels pointed to a narrower gap. So a place that symmetry doesn't fix is usually taken from those bands, and is only rough.", "Coordinates of k are in the reciprocal axes of the conventional cell."], "values": {"band_gap_eV": 3.06, "gap_type": "indirect, but nearly direct", "valence_top_at": "M", "conduction_bottom_at": "near k = (0.6, −0.3, 0.14)", "least_direct_gap_eV": 3.09, "least_direct_gap_at": "near k = (0.6, −0.25, 0.14)", "band_gap_with_spin_orbit_eV": 3.04}, "structure": {"cell": {"a": 6.663, "c": 13.446}, "sites": [["Na", "2c", "1/3", "2/3", 0.25], ["Lu", "2a", 0, 0, 0.25], ["P", "4f", "1/3", "2/3", 0.6667], ["Se", "12i", 0.0331, 0.3399, 0.6177]], "relaxed_in": "r²SCAN+rVV10", "starting_structure": "a guess, made by putting other elements into another crystal's structure, and relaxing or resizing it with learned potentials"}, "ground_state": {"method": "r²SCAN+rVV10", "program": "dft", "energy_above_hull_meV_per_atom": 0, "band_gap_eV": 2.51, "magnetic_order": "none"}, "notes_on_the_results": {"notes": ["At their nearest, the two edges' k-points lie 0.30 Å⁻¹ apart.", "The gap with spin–orbit coupling is HSE06's, less the 0.02 eV that the coupling takes from the gap in r²SCAN on this structure."]}, "run_times": {"this_property": ["HSE06 single point with band energies (20 atoms, 32 k-points, bands at 2 k-points): 65 s on 16 vCPUs (Intel Xeon).", "r²SCAN single point, 2 runs (20 atoms): 25 s (32 k-points) and 38 s (108 k-points) on 4 vCPUs (Intel Xeon).", "r²SCAN single point with band energies, 2 runs (20 atoms, 32 k-points): 19 s (bands at 32 k-points) and 25 s (bands at 39 k-points) on 16 vCPUs (Intel Xeon).", "r²SCAN single point with band energies (20 atoms, 32 k-points, bands at 12 k-points): 39 s on 4 vCPUs (Intel Xeon).", "r²SCAN+SOC single point with band energies (20 atoms, 32 k-points, with a search for the band edges over many further k-points): 28 s on 16 vCPUs (Intel Xeon).", "Together these used 43 vCPU-minutes.", "Of these, the runs added for a study of the band edges with spin–orbit coupling (methods run: r²SCAN, r²SCAN+SOC) used 26 vCPU-minutes.", "A calculation may also rest on runs that weren't added for it."]}}